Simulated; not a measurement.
{"formula": "MgRh3Al2", "space_group": "P-3m1", "property": "Bader charges", "method": {"name": "r²SCAN, with Bader's analysis of the density", "program": "our DFT code", "known_error": "In our tests on over 100 crystals, our DFT code's and VASP's mean charges of an element differed by 0.01 e in the median, and by about 0.3 e at most, in perchlorates, where our DFT code's match a calculation with all the electrons."}, "notes": ["Sites are numbered by element in the order of the structure's list, and are given only where an element's atoms differ by 0.05 e or more.", "A Bader charge is not an oxidation state: in a salt it's usually smaller, and in an alloy it also counts how the atoms share the space.", "Our own script averages the atoms' charges, and gives any maximum of the density on a bond between two like atoms of a non-metal or metalloid to those atoms.", "Electrons between the atoms, as in an electride, count as an atom's unless the density has a maximum there."], "structure": {"cell": {"a": 4.249, "c": 10.415}, "sites": [["Mg", "2d", "1/3", "2/3", 0.1679], ["Rh", "2c", 0, 0, 0.2575], ["Rh", "2d", "1/3", "2/3", 0.4223], ["Rh", "2d", "1/3", "2/3", 0.9157], ["Al", "1a", 0, 0, 0], ["Al", "1b", 0, 0, 0.5], ["Al", "2d", "1/3", "2/3", 0.6684]], "relaxed_in": "r²SCAN", "starting_structure": "a guess, made by putting other elements into another crystal's structure, and relaxing or resizing it with learned potentials"}, "values": {"mean_charges_e": {"Mg": 1.61, "Rh": -1.85, "Al": 1.98}, "charges_of_unlike_sites_e": {"Rh1": -1.89, "Rh2": -1.85, "Rh3": -1.82, "Al1": 1.85, "Al2": 2.08, "Al3": 1.99}, "mean_basin_volumes_Å3": {"Mg": 4.7, "Rh": 21.8, "Al": 5.6}}, "ground_state": {"method": "r²SCAN", "program": "our DFT code", "energy_above_hull_meV_per_atom": 0, "magnetic_order": "none"}, "run_times": {"this_property": ["Our DFT code, r²SCAN single point with Bader charges (12 atoms, 576 k-points): 34 s on 4 vCPUs (AMD EPYC)."]}}